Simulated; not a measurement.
{"property": "ideal tensile strength", "host": "IrAl3", "host_structure": "Na3As-type", "load": "tension along [2 -1 -1 0]", "series": ["Ideal strengths of Na3As-type IrAl3", "The ideal strength of Na3As-type crystals in tension along [2 -1 -1 0]"], "definition": "The crystal is stretched along [2 -1 -1 0], which is z, with its atoms and the other five stresses relaxed. The x axis is along [0 0 0 1]. The ideal strength is the first peak of the true stress against the engineering strain, along a path that keeps the cell's periodicity and the symmetry that the load leaves. It is an upper bound for a crystal with no defects, and real ones usually fail far below it.", "method": "r²SCAN, PBEsol and RPBE each relaxed the crystal and followed its own path, in VASP 6.6.1 (a patched build), in a cell of 8 atoms with 1,029 k-points and Methfessel–Paxton smearing of 0.2 eV. All values are from plane waves to 600 eV and the PAW datasets Ir_sv_GW and Al. Stresses were corrected for the basis's Pulay stress. An optimiser of ours relaxed whatever the load's symmetry leaves free, until what was left should change the stress by about 1% or 0.02 GPa, though a point, even the peak, can be some 6% high where the crystal is about to give way. The highest point was then nudged, within that symmetry, and relaxed again more tightly. A fall of under 2% or 0.12 GPa isn't counted as a peak. The peak is the highest calculated point, so its strain can be off by half a step, and its stress can be about 2% low. The runs had no spin, and at the highest stress a start from parallel moments found no lower state. r²SCAN's path was tested near its highest stress, and further back if it was unstable there. The test took the phonons by finite displacements (Phonopy), at the 4 wavevectors of a supercell of 32 atoms with 108 k-points, and long waves in every direction from the elastic constants under that stress. It misses instabilities at other wavevectors, and any that has healed by that strain. Wavevectors are in the conventional cell's reciprocal vectors. A long wave's stiffness isn't given where a phonon at Γ is imaginary. There is no spin–orbit coupling, zero-point motion or temperature.", "known_errors": "On the cases calculated so far, the main method missed its check against published measurements, most of them taken from abstracts or at second hand: the limit in tension should be at least the strength of the best whiskers, nanowires and sheets, and was 2.4 times that at the median of 31 axes. But it was over 10% below in 5, mostly fcc metals along [1 1 0], whose measurements are themselves doubtful. Over all, the order was right in 84% of the pairs whose measurements differ by over 30%. In a sample of cases, a finer k-mesh with less smearing moved most peaks by under 1%, but several metals' by up to 7%. Where a curve pauses, the mesh can also decide whether that pause counts as the first peak, and so change the value severalfold. Single points in a second code, our DFT code, on the same structures gave most peak stresses within 2%, and all over 1 GPa within 6%. A metal's first slope is less certain than its peak. ", "peak_stress_GPa": {"r2SCAN": 22.8, "PBEsol": 21.3, "RPBE": 18.6}, "agreement": "The methods span 4.2 GPa, or 20% of their mean size.", "strain_at_the_peak_percent": {"r2SCAN": 22.5, "PBEsol": 25.0, "RPBE": 25.0}, "how_the_path_ends": {"r2SCAN, PBEsol and RPBE": "The stress passes through a smooth peak."}, "earlier_instability": "In r²SCAN the path becomes unstable at about 4.2% strain and 6.46 GPa, which is 28% of its highest stress, by a soft phonon at q = (0, 0.5, 0). Beyond that the crystal would leave this path. It may fail there, or turn into a less symmetric form that carries more, which wasn't followed.", "peak_stress_over_modulus_under_this_load_r2SCAN": 0.173, "unstrained_crystal": {"space_group": "P6_3/mmc (194)", "conventional_cell_to_which_the_indices_refer": {"r2SCAN": {"a_ang": 4.267, "c_ang": 7.737, "gamma": 120.0}, "PBEsol": {"a_ang": 4.269, "c_ang": 7.735, "gamma": 120.0}, "RPBE": {"a_ang": 4.319, "c_ang": 7.83, "gamma": 120.0}}, "modulus_under_this_load_from_the_elastic_constants_r2SCAN_GPa": 132, "the_same_from_a_parabola_through_the_path's_first_three_points_r2SCAN_GPa": 115, "structure_r2SCAN": {"cell_ang": [[0.0, 0.0, 4.267], [0.0, -3.696, -2.134], [7.737, 0.0, 0.0]], "atoms_ang": ["Ir 1.934 -2.464 0.000", "Ir 5.803 -1.232 2.134", "Al 1.934 0.000 0.000", "Al 5.803 0.000 0.000", "Al 4.486 -2.464 0.000", "Al 0.618 -1.232 2.134", "Al 3.251 -1.232 2.134", "Al 7.119 -2.464 0.000"]}}, "path_r2SCAN": {"columns": ["strain_percent", "stress_GPa", "energy_meV_per_atom", "volume_change_percent", "strain_along_x_percent", "strain_along_y_percent", "the_Ir–Al_bond_that_stretches_most_ang"], "rows": ["0.0 | -0.01 | 0.0 | 0.0 | 0.0 | 0.0 | 2.793", "1.0 | 1.25 | 0.6 | 0.3 | 0.0 | -0.7 | 2.814", "2.5 | 3.5 | 3.9 | 0.8 | -0.1 | -1.5 | 2.845", "5.0 | 7.92 | 17.2 | 2.1 | -0.3 | -2.5 | 2.895", "7.5 | 12.2 | 40.5 | 3.6 | -0.4 | -3.2 | 2.943", "10.0 | 15.9 | 72.9 | 5.2 | -0.5 | -3.8 | 2.991", "12.5 | 18.9 | 112.5 | 7.0 | -0.7 | -4.2 | 3.039", "15.0 | 21.1 | 157.7 | 8.7 | -0.8 | -4.7 | 3.087", "17.5 | 22.3 | 206.6 | 10.4 | -1.1 | -5.0 | 3.133", "20.0 | 22.8 | 257.0 | 12.0 | -1.6 | -5.2 | 3.176", "22.5 | 22.8 | 307.6 | 13.6 | -2.0 | -5.4 | 3.22", "25.0 | 22.6 | 357.5 | 15.3 | -2.4 | -5.6 | 3.263", "27.5 | 22.2 | 406.6 | 16.9 | -2.7 | -5.7 | 3.307"]}, "tests_of_stability_r2SCAN": {"columns": ["strain_percent", "lowest_phonon", "stiffness_of_the_softest_long_wave_GPa"], "rows": ["2.5 | 1.67 THz at q = (0, 0.5, 0) | 42.6", "5.0 | 1.17i THz at q = (0, 0.5, 0) | 31.0", "10.0 | 2.95i THz at q = (0, 0.5, 0) | -10.6", "17.5 | 4.02i THz at q = (0, 0.5, 0) | –"]}, "path_PBEsol_strain_percent_and_stress_GPa": "0.0 0.0; 1.0 0.93; 2.5 2.69; 5.0 6.59; 7.5 10.6; 10.0 14.1; 12.5 17.1; 15.0 19.2; 17.5 20.3; 20.0 20.9; 22.5 21.2; 25.0 21.3; 27.5 21.3; 30.0 21.1; 32.5 20.7", "path_RPBE_strain_percent_and_stress_GPa": "0.0 0.01; 1.0 0.75; 2.5 2.26; 5.0 5.72; 7.5 9.31; 10.0 12.5; 12.5 15.0; 15.0 16.9; 17.5 17.8; 20.0 18.3; 22.5 18.5; 25.0 18.6; 27.5 18.5; 30.0 18.2; 32.5 17.9", "at_the_highest_stress_r2SCAN": {"space_group": "Cmcm (63)", "stresses_xx_yy_zz_yz_xz_xy_GPa_tension_positive": [-0.02, 0.0, 22.8, 0.0, 0.0, 0.0], "bonds_in_the_cell_with_their_lengths_unstrained_and_here_ang": ["8 Ir–Al: 2.79 to 3.22", "4 Ir–Al: 2.46 to 2.82", "8 Al–Al: 2.79 to 3.14", "4 Al–Al: 2.76 to 3.02", "2 Al–Al: 2.63 to 2.66", "2 Ir–Al: 2.46 to 2.45", "2 Al–Al: 2.76 to 2.73", "4 Al–Al: 2.79 to 2.73", "4 Ir–Al: 2.55 to 2.48", "4 Ir–Al: 2.79 to 2.54"], "structure": {"cell_ang": [[0.0, 0.0, 5.228], [0.0, -3.498, -2.614], [7.583, 0.0, 0.0]], "atoms_ang": ["Ir 1.896 -2.572 0.000", "Ir 5.688 -0.926 2.614", "Al 1.896 -0.125 0.000", "Al 5.688 0.125 0.000", "Al 4.359 -2.256 0.000", "Al 0.567 -1.241 2.614", "Al 3.225 -1.241 2.614", "Al 7.016 -2.256 0.000"]}}, "run_times": ["r²SCAN relaxation of the crystal, in VASP (8 atoms): 430 s on 32 vCPUs (AMD EPYC).", "r²SCAN relaxations along the path, in VASP, 2 runs (8 atoms): 1,118 to 1,280 s each on 32 vCPUs (AMD EPYC, Intel Xeon).", "r²SCAN single point at the peak, and a trial of moments, in VASP (8 atoms): 276 s on 32 vCPUs (Intel Xeon).", "r²SCAN phonons and stiffness of the unstrained crystal, in VASP (32 atoms): 3,572 s on 32 vCPUs (AMD EPYC).", "r²SCAN phonons and stiffness of the strained crystal, in VASP, 4 runs (32 atoms): 5,948 to 7,931 s each on 32 vCPUs (AMD EPYC).", "PBEsol relaxation of the crystal, in VASP (8 atoms): 64 s on 32 vCPUs (AMD EPYC).", "PBEsol relaxations along the path, in VASP (8 atoms): 994 s on 32 vCPUs (AMD EPYC).", "RPBE relaxation of the crystal, in VASP (8 atoms): 75 s on 32 vCPUs (AMD EPYC).", "RPBE relaxations along the path, in VASP (8 atoms): 963 s on 32 vCPUs (Intel Xeon)."]}